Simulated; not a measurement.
{"series": "Paramagnetic defects on a site of N in bulk hexagonal BN, at the charge 0", "what_changes": "what is there (a small v is a vacancy)", "about": "These values are gathered from the members' own records, and the series may have further members that aren't given here. A pair of members is compared in the methods that have both. The methods disagree on it if two put it in opposite orders, each by more than any stated margin, and it's otherwise too close to tell if one is within that margin. Signs are counted likewise. A percentage is null where the mean size is within the margin. Agreement between methods doesn't show that they're right.", "quantities": [{"quantity": "the principal hyperfine coupling of ¹¹B, for the shell and along the axis where it's largest in HSE06, in MHz", "methods_and_checks": ["These are calculated by DFT in VASP, in HSE06, a dielectric-dependent PBE0, r²SCAN and PBEsol, all at HSE06's static structure, with no spin–orbit coupling. Even in the hybrids, a small isotropic part can be off by tens of per cent or more for that reason, as each record's tests on radicals show. Each cell has one k-point. For the same spin density a coupling goes as 1/S. Against measured couplings, HSE06's median error in size was 7% for nuclei other than transition-metal guests' own, which passed our check, and 39% for those, which missed it: d³ and d⁵ ions were too small, and the d⁷ and d⁸ ions of Co, Ni and Cu too large."], "members": [{"member": "C_N, S = 1/2", "HSE06": -23.7, "DD-PBE0": -23.8, "r²SCAN": -24.9, "PBEsol": -19.0}, {"member": "O_N, S = 1/2", "HSE06": 415.0, "DD-PBE0": 416.0, "r²SCAN": 449.0, "PBEsol": 357.0}, {"member": "v_N, S = 1/2", "HSE06": 311.0, "DD-PBE0": 314.0, "r²SCAN": 346.0, "PBEsol": 235.0}], "agreement": {"margin": 1.0, "all methods": {"on_each_member's_sign": {"agree": 3, "disagree": 0}, "on_each_pair's_order": {"agree": 3, "disagree": 0}}, "DD-PBE0 against HSE06": {"on_each_member's_sign": {"agree": 3, "disagree": 0}, "on_each_pair's_order": {"agree": 3, "disagree": 0}, "mean_difference": 1.3, "mean_absolute_difference_as_percent_of_the_mean_size": 0.5, "mean_absolute_difference_in_changes_between_members_as_percent_of_their_mean_size": 0.7}, "r²SCAN against HSE06": {"on_each_member's_sign": {"agree": 3, "disagree": 0}, "on_each_pair's_order": {"agree": 3, "disagree": 0}, "mean_difference": 22.6, "mean_absolute_difference_as_percent_of_the_mean_size": 9.4, "mean_absolute_difference_in_changes_between_members_as_percent_of_their_mean_size": 8.3}, "PBEsol against HSE06": {"on_each_member's_sign": {"agree": 3, "disagree": 0}, "on_each_pair's_order": {"agree": 3, "disagree": 0}, "mean_difference": -43.1, "mean_absolute_difference_as_percent_of_the_mean_size": 18.5, "mean_absolute_difference_in_changes_between_members_as_percent_of_their_mean_size": 18.4}}}, {"quantity": "the principal hyperfine coupling of ¹⁴N, for the shell and along the axis where it's largest in HSE06, in MHz", "methods_and_checks": ["These are calculated by DFT in VASP, in HSE06, a dielectric-dependent PBE0, r²SCAN and PBEsol, all at HSE06's static structure, with no spin–orbit coupling. Even in the hybrids, a small isotropic part can be off by tens of per cent or more for that reason, as each record's tests on radicals show. Each cell has one k-point. For the same spin density a coupling goes as 1/S. Against measured couplings, HSE06's median error in size was 7% for nuclei other than transition-metal guests' own, which passed our check, and 39% for those, which missed it: d³ and d⁵ ions were too small, and the d⁷ and d⁸ ions of Co, Ni and Cu too large."], "members": [{"member": "C_N, S = 1/2", "HSE06": 2.95, "DD-PBE0": 2.92, "r²SCAN": 4.06, "PBEsol": 2.79}, {"member": "O_N, S = 1/2", "HSE06": 13.8, "DD-PBE0": 13.9, "r²SCAN": 15.2, "PBEsol": 12.9}, {"member": "v_N, S = 1/2", "HSE06": 7.02, "DD-PBE0": 7.07, "r²SCAN": 7.92, "PBEsol": 4.79}], "agreement": {"margin": 1.0, "all methods": {"on_each_member's_sign": {"agree": 3, "disagree": 0}, "on_each_pair's_order": {"agree": 3, "disagree": 0}}, "DD-PBE0 against HSE06": {"on_each_member's_sign": {"agree": 3, "disagree": 0}, "on_each_pair's_order": {"agree": 3, "disagree": 0}, "mean_difference": 0.04, "mean_absolute_difference_as_percent_of_the_mean_size": 0.8, "mean_absolute_difference_in_changes_between_members_as_percent_of_their_mean_size": 1.2}, "r²SCAN against HSE06": {"on_each_member's_sign": {"agree": 3, "disagree": 0}, "on_each_pair's_order": {"agree": 3, "disagree": 0}, "mean_difference": 1.14, "mean_absolute_difference_as_percent_of_the_mean_size": 14.3, "mean_absolute_difference_in_changes_between_members_as_percent_of_their_mean_size": 4.6}, "PBEsol against HSE06": {"on_each_member's_sign": {"agree": 3, "disagree": 0}, "on_each_pair's_order": {"agree": 3, "disagree": 0}, "mean_difference": -1.1, "mean_absolute_difference_as_percent_of_the_mean_size": 13.8, "mean_absolute_difference_in_changes_between_members_as_percent_of_their_mean_size": 19.1}}}]}